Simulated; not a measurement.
{"material": "Pm-3m KMgF₃(100) on Fm-3m Ba₂MgWO₆(100)", "family": "junctions of semiconductors and insulators", "design": {"substrate": "Ba2MgWO6", "film": "KMgF3", "fit": 1}, "method": "One abrupt interface between two stoichiometric slabs in vacuum, at 0 K, with the film strained to the substrate. Indices are on the axes of each space group's standard setting. Each crystal was relaxed beforehand in r²SCAN+rVV10 in VASP. The learned potential PET-MAD ranked its faces and endings, and with D3 chose the arrangement, and but for magnetic metals and some other magnets set the film's thinning and inner displacements and each slab's far face, which DFT holds as they are. r²SCAN+rVV10 in our DFT code (PAW, 480 eV, dipole correction) relaxed up to 6 Å on each side of the interface, and the same atoms of each slab alone, for up to three pairs of endings. The values are those of the pair with the highest work of separation less the cost of its two cuts, which is the potential's less what the bare slabs gain in DFT. Band edges are those of the unstrained bulk crystals in HSE06, plus any spin–orbit shift from r²SCAN in VASP, lined up by the atoms' potentials in each slab's middle, and followed to the interface along any field there.", "check_against_measurements": {"summary": "The valence offsets were compared with published measurements on 103 pairs, whatever face was measured, and the conduction offsets on 40, many of them derived from measured gaps. They were 0.91 and 0.93 eV off (root mean square). Half of the valence offsets were within 0.38 eV, but 19 missed by over 1 eV, and the worst by 3.9 eV. Sorted afterwards, those with a face that is said to be made neutral by a partly filled plane, or with a warning of a field, did no better than predicting no change, and those with a gap of over 6 eV were about 1.2 eV off. The work and the dipole are unchecked. About a fifth of the library was added after this comparison: most of its magnets, ordered alloys and semimetals, every crystal of over 24 atoms, and those with Pr, Nd or a noble gas.", "properties": {"valence offset": {"bar": "missed, with a mean error in a change of 0.92 eV, against a bar of 0.35 and 1.76 for predicting no change", "least_change_taken_as_resolved": "0.95 eV"}, "conduction offset": {"bar": "missed, with a mean error in a change of 0.70 eV, against a bar of 0.35 and 1.42 for predicting no change", "least_change_taken_as_resolved": "0.95 eV"}}}, "known_limit": "Our DFT code often warns that a k-mesh, which is shifted off Γ, lacks the crystal's symmetry. For 107 bulk crystals with that warning, the HSE06 gaps were within 0.1 eV of VASP's. Its effect on the slabs is untested.", "warnings": ["Nothing tests how far the two crystals would react in time, or whether this interface could be grown. Other faces, endings or oxygen contents can give very different values."], "substrate": {"formula": "Ba2MgWO6", "space_group": "Fm-3m", "lattice_lengths_A": [8.076, 8.076, 8.076], "face": "(100)", "cells_in_the_ending": 1, "outer_planes_before_relaxing": "Ba₂O₂, MgWO₄ at 2.1 Å", "on_the_relaxed_bare_face": "each element's outermost atom lies at a depth of 0.0 Å for O, 0.2 Å for Ba, 2.0 Å for Mg and 2.1 Å for W", "hse06_gap_eV": 4.29, "r2scan_rvv10_gap_without_spin_orbit_coupling_eV": 3.31, "spin_orbit_coupling_included": true, "bare_ionisation_energy_eV": 5.09, "bare_electron_affinity_eV": 0.8}, "film": {"formula": "KMgF3", "space_group": "Pm-3m", "lattice_lengths_A": [3.95, 3.95, 3.95], "face": "(100)", "cells_in_the_ending": 1, "outer_planes_before_relaxing": "MgF₂, KF at 2.0 Å", "on_the_relaxed_bare_face": "each element's outermost atom lies at a depth of 0.0 Å for F, 0.1 Å for Mg and 2.0 Å for K", "note": "The lattice lengths are the unstrained crystal's, and the bare levels the strained film's.", "hse06_gap_eV": 9.8, "r2scan_rvv10_gap_without_spin_orbit_coupling_eV": 8.41, "spin_orbit_coupling_included": false, "bare_ionisation_energy_eV": 9.38, "bare_electron_affinity_eV": -0.42}, "fit": "2 cells of KMgF₃(100) on 1 of Ba₂MgWO₆(100), with [01-1] along [011], in 32.6 Å² and 100 atoms; the film is strained by +2.2% and +2.2% in the plane and −1.0% along its normal", "values": {"valence_offset_eV": -3.21, "conduction_offset_eV": 2.3, "work_of_separation_J_per_m2": 2.0, "shortest_distance_across_A": 1.94, "interface_dipole_eV": 1.08, "alignment": "straddling (type I), with the lower conduction edge in Ba₂MgWO₆ and the higher valence edge in Ba₂MgWO₆"}, "standard_errors": {}, "definitions": {"valence_offset_eV": "The film's valence edge less the substrate's.", "conduction_offset_eV": "The film's conduction edge less the substrate's.", "work_of_separation_J_per_m2": "The energy to part the interface into two relaxed slabs, with the film still strained.", "shortest_distance_across_A": "The shortest distance between an atom of the substrate and one of the film.", "interface_dipole_eV": "How far joining raises the film's levels against the substrate's, from where a common vacuum level puts them."}, "search": ["the learned potential PET-MAD, with D3's dispersion, relaxed 48 placings of 6 pairs of endings, and has a work of separation of 2.11 J/m² for this one", "Ba₂MgWO₆ ends, before relaxing and in one cell of its face, in Ba₂O₂, MgWO₄ at 2.1 Å", "KMgF₃ ends, before relaxing and in one cell of its face, in MgF₂, KF at 2.0 Å"], "other_endings": ["in the same DFT with Ba₂MgWO₆ ending in MgWO₄, Ba₂O₂ at 2.0 Å and KMgF₃ ending in KF, MgF₂ at 2.0 Å, which ranks 0.36 J/m² behind: valence offset −2.68 eV, conduction offset +2.83 eV, dipole −1.85 eV and work of separation 1.64 J/m², with a bare ionisation energy of 7.36 eV for Ba₂MgWO₆, a bare ionisation energy of 8.20 eV for KMgF₃ and F–Mg nearest across (its joined cell's furthest atom, of W, moved 0.12 Å)", "in the same DFT with Ba₂MgWO₆ ending in MgWO₄, Ba₂O₂ at 2.0 Å, which ranks 0.47 J/m² behind: valence offset −2.28 eV, conduction offset +3.22 eV, dipole −0.27 eV and work of separation 1.53 J/m², with a bare ionisation energy of 7.36 eV for Ba₂MgWO₆ and F–Mg nearest across (its joined cell's furthest atom, of F, moved 0.22 Å)"], "bonding": "shortest distance across 1.94 Å (Mg–O, the film's atom first); contacts within 1.17 times their covalent radii and 0.7 Å of both atoms' shortest: Mg–O 6.1 per nm² at 1.94–2.08 Å, F–Ba 24.5 per nm² at 2.92 Å", "structure": {"cell_A": [[5.71, 0.0, 0.0], [0.0, 5.71, 0.0], [0.0, 0.0, 51.2]], "symbols": "Mg W O O O O O Ba Ba O Mg W O O O O O Ba Ba O Mg W O O O O O Ba Ba O Mg W O O O O O Ba Ba O Mg W O O O O O Ba Ba O K F Mg F F K F Mg F F K F Mg F F K F Mg F F K F Mg F F K F Mg F F K F Mg F F K F Mg F F K F Mg F F K F Mg F F", "substrate_atoms": 50, "positions_from_the_learned_potential_A": [[2.86, 2.86, 6.69], [0.0, 5.71, 6.86], [1.33, 4.38, 6.68], [4.38, 1.33, 6.68], [1.33, 1.33, 6.68], [4.38, 4.38, 6.68], [0.0, 5.71, 8.69], [0.0, 2.85, 8.64], [2.86, 0.0, 8.64], [2.85, 2.85, 8.78], [5.71, 5.71, 10.77], [2.85, 2.86, 10.71], [4.22, 1.49, 10.72], [1.49, 4.22, 10.72], [4.22, 4.22, 10.72], [1.49, 1.49, 10.72], [2.86, 2.86, 12.65], [2.86, -0.0, 12.74], [-0.0, 2.86, 12.74], [0.0, -0.0, 12.83], [2.86, 2.86, 14.76], [0.0, -0.0, 14.76], [1.36, 4.35, 14.76], [4.35, 1.36, 14.76], [1.36, 1.36, 14.76], [4.35, 4.35, 14.76], [0.0, -0.0, 16.69], [-0.0, 2.86, 16.78], [2.86, -0.0, 16.78], [2.86, 2.86, 16.87], [0.0, 0.0, 18.8], [2.86, 2.86, 18.8], [4.22, 1.49, 18.8], [1.49, 4.22, 18.8], [4.22, 4.22, 18.8], [1.49, 1.49, 18.8], [2.86, 2.85, 20.72], [2.85, 0.0, 20.82], [0.0, 2.86, 20.82], [5.71, 5.71, 20.9], [2.85, 2.86, 22.91], [5.71, 0.0, 22.82], [1.35, 4.35, 22.83], [4.36, 1.36, 22.83], [1.36, 1.36, 22.83], [4.36, 4.36, 22.83], [5.71, 0.0, 24.8], [5.71, 2.86, 24.83], [2.85, 0.0, 24.83], [2.86, 2.85, 24.89], [0.0, 2.86, 44.42], [5.71, 0.0, 44.52], [5.71, 0.0, 42.57], [1.43, 1.43, 42.55], [4.28, 1.43, 42.55], [5.71, 2.85, 40.58], [5.71, 0.0, 40.6], [0.0, 0.0, 38.63], [1.43, 1.43, 38.63], [4.28, 1.43, 38.63], [0.0, 2.86, 36.68], [0.0, 0.0, 36.68], [0.0, 0.0, 34.72], [1.43, 1.43, 34.72], [4.28, 1.43, 34.72], [0.0, 2.86, 32.77], [0.0, 0.0, 32.77], [0.0, 0.0, 30.81], [1.43, 1.43, 30.8], [4.28, 1.43, 30.8], [0.0, 2.86, 28.9], [5.71, 5.71, 28.85], [0.0, 0.0, 26.88], [1.41, 1.41, 26.91], [4.3, 1.41, 26.91], [2.86, 0.0, 44.42], [2.85, 2.86, 44.52], [2.85, 2.86, 42.57], [4.28, 4.28, 42.55], [1.43, 4.28, 42.55], [2.85, 5.71, 40.58], [2.86, 2.86, 40.6], [2.86, 2.86, 38.63], [4.28, 4.28, 38.63], [1.43, 4.28, 38.63], [2.86, 0.0, 36.68], [2.86, 2.86, 36.68], [2.86, 2.86, 34.72], [4.28, 4.28, 34.72], [1.43, 4.28, 34.72], [2.86, 0.0, 32.77], [2.86, 2.86, 32.77], [2.86, 2.85, 30.8], [4.28, 4.28, 30.8], [1.43, 4.28, 30.8], [2.86, 5.71, 28.9], [2.86, 2.86, 28.82], [2.85, 2.86, 26.83], [4.3, 4.3, 26.91], [1.41, 4.3, 26.91]], "relaxed_positions_A": [[2.86, 2.86, 6.69], [0.0, 5.71, 6.86], [1.33, 4.38, 6.68], [4.38, 1.33, 6.68], [1.33, 1.33, 6.68], [4.38, 4.38, 6.68], [0.0, 5.71, 8.69], [0.0, 2.85, 8.64], [2.86, 0.0, 8.64], [2.85, 2.85, 8.78], [5.71, 5.71, 10.77], [2.85, 2.86, 10.71], [4.22, 1.49, 10.72], [1.49, 4.22, 10.72], [4.22, 4.22, 10.72], [1.49, 1.49, 10.72], [2.86, 2.86, 12.65], [2.86, 0.0, 12.74], [0.0, 2.86, 12.74], [0.0, 0.0, 12.83], [2.86, 2.86, 14.76], [0.0, 0.0, 14.76], [1.36, 4.35, 14.76], [4.35, 1.36, 14.76], [1.36, 1.36, 14.76], [4.35, 4.35, 14.76], [0.0, 0.0, 16.69], [0.0, 2.86, 16.78], [2.86, 0.0, 16.78], [2.86, 2.86, 16.87], [0.0, 0.0, 18.8], [2.86, 2.86, 18.8], [4.22, 1.49, 18.8], [1.49, 4.22, 18.8], [4.22, 4.22, 18.8], [1.49, 1.49, 18.8], [2.86, 2.86, 20.72], [2.86, 0.0, 20.81], [0.0, 2.86, 20.81], [5.71, 5.71, 20.9], [2.86, 2.86, 22.91], [5.71, 0.0, 22.82], [1.35, 4.36, 22.83], [4.36, 1.36, 22.83], [1.36, 1.36, 22.83], [4.36, 4.36, 22.83], [5.71, 0.0, 24.8], [5.71, 2.86, 24.82], [2.86, 0.0, 24.82], [2.86, 2.85, 24.9], [0.0, 2.86, 44.43], [5.71, 0.0, 44.54], [5.71, 0.0, 42.58], [1.43, 1.43, 42.56], [4.28, 1.43, 42.56], [5.71, 2.85, 40.59], [5.71, 0.0, 40.61], [0.0, 0.0, 38.65], [1.43, 1.43, 38.65], [4.28, 1.43, 38.65], [0.0, 2.86, 36.69], [0.0, 0.0, 36.69], [0.0, 0.0, 34.73], [1.43, 1.43, 34.73], [4.28, 1.43, 34.73], [0.0, 2.86, 32.78], [0.0, 0.0, 32.78], [0.0, 0.0, 30.82], [1.43, 1.43, 30.82], [4.28, 1.43, 30.82], [0.0, 2.86, 28.89], [5.71, 5.71, 28.86], [0.0, 0.0, 26.88], [1.41, 1.41, 26.93], [4.3, 1.41, 26.93], [2.86, 0.0, 44.43], [2.85, 2.86, 44.54], [2.85, 2.86, 42.58], [4.28, 4.28, 42.56], [1.43, 4.28, 42.56], [2.85, 5.71, 40.59], [2.85, 2.86, 40.61], [2.86, 2.86, 38.65], [4.28, 4.28, 38.65], [1.43, 4.28, 38.65], [2.86, 0.0, 36.69], [2.86, 2.86, 36.69], [2.86, 2.86, 34.73], [4.28, 4.28, 34.73], [1.43, 4.28, 34.73], [2.86, 0.0, 32.78], [2.86, 2.86, 32.78], [2.86, 2.86, 30.81], [4.28, 4.28, 30.82], [1.43, 4.28, 30.82], [2.86, 5.71, 28.89], [2.86, 2.86, 28.84], [2.86, 2.86, 26.84], [4.3, 4.3, 26.93], [1.41, 4.3, 26.93]], "largest_force_eV_per_A": 0.01}, "run_times": ["structure search with the learned potential PET-MAD and D3 (100 atoms): 326 s on 16 vCPUs (AMD EPYC).", "r²SCAN+rVV10 potentials and edges of a bulk crystal in our DFT code, 2 runs (5 to 10 atoms): 4 to 14 s each on 16 vCPUs (AMD EPYC).", "HSE06 band edges of a bulk crystal in our DFT code, 2 runs (5 to 10 atoms): 8 to 14 s each on 16 vCPUs (AMD EPYC, Intel Xeon).", "r²SCAN+rVV10 relaxation of a slab in our DFT code, 7 runs (50 to 100 atoms): 39 to 284 s each on 16 vCPUs (AMD EPYC, Intel Xeon).", "r²SCAN+rVV10 single point of a slab in our DFT code, 7 runs (50 to 100 atoms): 22 to 99 s each on 16 vCPUs (AMD EPYC)."]}